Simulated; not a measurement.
{"property": "ideal tensile strength", "host": "SiO2", "host_structure": "α-cristobalite", "load": "tension along [1 0 0]", "series": ["Ideal strengths of α-cristobalite SiO2", "The ideal strength of α-cristobalite crystals in tension along [1 0 0]"], "definition": "The crystal is stretched along [1 0 0], which is z, with its atoms and the other five stresses relaxed. The x axis is along [0 1 0]. The ideal strength is the first peak of the true stress against the engineering strain, along a path that keeps the cell's periodicity and the symmetry that the load leaves. It is an upper bound for a crystal with no defects, and real ones usually fail far below it.", "method": "r²SCAN, PBEsol and RPBE each relaxed the crystal and followed its own path, in VASP 6.6.1 (a patched build), in a cell of 12 atoms with 128 k-points and Gaussian smearing of 0.07 eV. All values are from plane waves to 600 eV and the PAW datasets Si and O_GW_new. Stresses were corrected for the basis's Pulay stress. An optimiser of ours relaxed whatever the load's symmetry leaves free, until what was left should change the stress by about 1% or 0.02 GPa, though a point, even the peak, can be some 6% high where the crystal is about to give way. The highest point was then nudged, within that symmetry, and relaxed again more tightly. A fall of under 2% or 0.03 GPa isn't counted as a peak. The peak is the highest calculated point, so its strain can be off by half a step, and its stress can be about 2% low. HSE06 is a single point at r²SCAN's peak, on 32 k-points. Its stress is the slope of its energy along that path, with r²SCAN's change to the finer mesh added, so it only estimates its own peak. The runs had no spin. r²SCAN's path was tested near its highest stress, and further back if it was unstable there. The test took the phonons by finite displacements (Phonopy), at the 2 wavevectors of a supercell of 24 atoms with 16 k-points, and long waves in every direction from the elastic constants under that stress. It misses instabilities at other wavevectors, and any that has healed by that strain. Wavevectors are in the conventional cell's reciprocal vectors. Gaps are those on the k-mesh. There is no spin–orbit coupling, zero-point motion or temperature.", "known_errors": "On the cases calculated so far, the main method missed its check against published measurements, most of them taken from abstracts or at second hand: the limit in tension should be at least the strength of the best whiskers, nanowires and sheets, and was 2.4 times that at the median of 31 axes. But it was over 10% below in 5, mostly fcc metals along [1 1 0], whose measurements are themselves doubtful. Over all, the order was right in 84% of the pairs whose measurements differ by over 30%. In a sample of cases, a finer k-mesh with less smearing moved most peaks by under 1%, but several metals' by up to 7%. Where a curve pauses, the mesh can also decide whether that pause counts as the first peak, and so change the value severalfold. Single points in a second code, our DFT code, on the same structures gave most peak stresses within 2%, and all over 1 GPa within 6%. Where PBEsol's peak was estimated in the same way as HSE06's, as a test, it missed that functional's own by 1% at the median, but by over 10% in a few cases.", "doubts": ["Some of these results are doubtful; see the notes after them."], "peak_stress_GPa": {"r2SCAN": 50.1, "PBEsol": 46.7, "RPBE": 41.5, "HSE06": 50.8}, "agreement": "The methods span 9.3 GPa, or 20% of their mean size.", "strain_at_the_peak_percent": {"r2SCAN": 37.1, "PBEsol": 36.9, "RPBE": 33.8}, "how_the_path_ends": {"r2SCAN": "The stress passes through a smooth peak.", "PBEsol": "The stress falls steeply or the crystal gives way between the peak and a strain of 37.5%.", "RPBE": "The stress falls steeply or the crystal gives way between the peak and a strain of 34.4%."}, "earlier_instability": "In r²SCAN no tested phonon or long wave is clearly unstable at a strain of 36.7%, where the stress is 99% of its highest.", "peak_stress_over_modulus_under_this_load_r2SCAN": 0.855, "unstrained_crystal": {"space_group": "P4_12_12 (92)", "conventional_cell_to_which_the_indices_refer": {"r2SCAN": {"a_ang": 4.97, "c_ang": 6.899}, "PBEsol": {"a_ang": 5.024, "c_ang": 7.001}, "RPBE": {"a_ang": 5.134, "c_ang": 7.18}}, "modulus_under_this_load_from_the_elastic_constants_r2SCAN_GPa": 59, "the_same_from_a_parabola_through_the_path's_first_three_points_r2SCAN_GPa": 62, "structure_r2SCAN": {"cell_ang": [[0.0, 0.0, 4.97], [4.97, 0.0, 0.0], [0.0, 6.899, 0.0]], "atoms_ang": ["Si 1.508 0.000 1.508", "Si 3.462 3.449 3.462", "Si 3.993 1.725 0.977", "Si 0.977 5.174 3.993", "O 0.554 1.260 1.181", "O 4.416 4.709 3.789", "O 3.667 2.984 1.931", "O 1.304 6.434 3.039", "O 3.039 0.465 1.304", "O 1.931 3.914 3.667", "O 1.181 5.639 0.554", "O 3.789 2.190 4.416"]}}, "path_r2SCAN": {"columns": ["strain_percent", "stress_GPa", "energy_meV_per_atom", "volume_change_percent", "strain_along_x_percent", "strain_along_y_percent", "the_Si–O_bond_that_stretches_most_ang", "gap_eV"], "rows": ["0.0 | 0.0 | 0.0 | 0.0 | 0.0 | 0.0 | 1.614 | 6.36", "1.0 | 0.59 | 0.2 | 1.2 | 0.0 | 0.2 | 1.613 | 6.33", "2.5 | 1.38 | 1.5 | 2.9 | -0.1 | 0.5 | 1.612 | 6.29", "5.0 | 2.7 | 6.0 | 6.0 | -0.1 | 1.0 | 1.611 | 6.21", "6.2 | 3.38 | 9.4 | 7.4 | -0.1 | 1.2 | 1.611 | 6.17", "6.9 | 3.65 | 11.4 | 8.2 | -0.1 | 1.4 | 1.611 | 6.15", "7.5 | 4.11 | 13.5 | 9.0 | -0.1 | 1.5 | 1.611 | 6.12", "8.8 | 5.84 | 19.0 | 9.5 | 0.0 | 0.7 | 1.615 | 6.06", "9.1 | 6.33 | 20.6 | 9.6 | 0.0 | 0.5 | 1.616 | 6.04", "9.4 | 6.86 | 22.5 | 9.7 | 0.0 | 0.3 | 1.617 | 6.02", "10.0 | 7.88 | 26.6 | 10.0 | 0.1 | -0.1 | 1.62 | 5.98", "12.5 | 11.9 | 48.3 | 10.6 | 0.4 | -2.1 | 1.63 | 5.78", "15.0 | 16.0 | 78.4 | 11.1 | 0.6 | -4.0 | 1.642 | 5.52", "17.5 | 20.1 | 116.7 | 11.5 | 0.9 | -5.9 | 1.654 | 5.2", "20.0 | 24.2 | 162.9 | 11.8 | 1.2 | -7.9 | 1.669 | 4.84", "22.5 | 28.4 | 216.8 | 12.0 | 1.5 | -9.9 | 1.684 | 4.45", "25.0 | 32.5 | 278.1 | 12.1 | 1.8 | -11.9 | 1.701 | 4.04", "27.5 | 36.6 | 346.3 | 12.3 | 2.2 | -13.8 | 1.717 | 3.61", "30.0 | 40.6 | 421.1 | 12.4 | 2.6 | -15.7 | 1.739 | 3.19", "32.5 | 44.2 | 501.9 | 13.0 | 3.2 | -17.3 | 1.759 | 2.78", "35.0 | 47.7 | 588.1 | 13.3 | 3.6 | -19.1 | 1.781 | 2.38", "36.7 | 49.8 | 648.8 | 13.6 | 4.1 | -20.1 | 1.796 | 2.11", "37.1 | 50.1 | 665.4 | 14.0 | 4.2 | -20.3 | 1.825 | 2.05", "37.5 | 49.9 | 679.1 | 14.0 | 4.3 | -20.5 | 1.852 | 2.01", "38.1 | 48.7 | 701.6 | 14.4 | 4.3 | -20.5 | 1.902 | 1.99", "38.8 | 45.0 | 722.9 | 14.9 | 3.5 | -20.0 | 1.977 | 2.09", "39.4 | 42.4 | 743.1 | 15.2 | 3.1 | -19.8 | 2.025 | 2.15", "40.0 | 39.7 | 761.7 | 15.6 | 2.6 | -19.6 | 2.068 | 2.21", "40.6 | 37.2 | 779.1 | 16.2 | 2.3 | -19.2 | 2.107 | 2.26", "41.2 | 34.4 | 795.7 | 16.6 | 1.8 | -18.9 | 2.15 | 2.35", "42.5 | 29.1 | 824.7 | 18.0 | 1.2 | -18.2 | 2.228 | 2.51"]}, "tests_of_stability_r2SCAN": {"columns": ["strain_percent", "lowest_phonon", "stiffness_of_the_softest_long_wave_GPa"], "rows": ["36.7 | 2.75 THz at Γ | 17.2"]}, "path_PBEsol_strain_percent_and_stress_GPa": "0.0 0.0; 1.0 0.47; 2.5 1.18; 5.0 2.5; 6.2 3.15; 7.5 4.43; 7.8 4.94; 8.1 5.46; 8.8 6.4; 10.0 8.3; 12.5 11.8; 15.0 15.7; 17.5 19.5; 20.0 23.4; 22.5 27.2; 25.0 31.1; 27.5 34.8; 30.0 38.4; 32.5 41.8; 35.0 44.9; 36.2 46.3; 36.9 46.7; 37.5 42.7", "path_RPBE_strain_percent_and_stress_GPa": "0.0 0.01; 1.0 0.62; 2.5 1.64; 3.8 2.45; 5.0 3.2; 6.2 4.69; 6.6 5.19; 6.9 5.62; 7.5 6.61; 10.0 10.2; 12.5 13.9; 15.0 17.5; 17.5 21.2; 20.0 24.8; 22.5 28.3; 25.0 31.7; 27.5 35.0; 30.0 37.9; 32.5 40.5; 33.8 41.5; 34.4 36.3", "at_the_highest_stress_r2SCAN": {"space_group": "P2_12_12_1 (19)", "stresses_xx_yy_zz_yz_xz_xy_GPa_tension_positive": [0.03, 0.02, 50.1, 0.0, 0.0, 0.0], "bonds_in_the_cell_with_their_lengths_unstrained_and_here_ang": ["4 Si–O: 1.61 to 1.83", "4 Si–O: 1.61 to 1.78", "8 Si–O: 1.61 to 1.61"], "structure": {"cell_ang": [[0.0, 0.0, 6.816], [5.18, 0.0, 0.0], [0.0, 5.501, 0.0]], "atoms_ang": ["Si 1.466 -0.132 1.729", "Si 3.714 2.619 5.087", "Si 4.056 1.507 1.679", "Si 1.124 4.257 5.137", "O 0.437 1.108 1.703", "O 4.743 3.859 5.113", "O 3.886 2.063 3.409", "O 1.294 4.813 3.407", "O 3.027 0.267 1.705", "O 2.153 3.017 5.111", "O 1.296 4.814 -0.001", "O 3.884 2.063 6.817"]}}, "gaps_there_on_HSE06's_mesh_eV": {"HSE06": 3.18, "r2SCAN": 2.05}, "notes_on_the_results": {"doubts": ["In PBEsol the structure changes abruptly, or the stress dips, just past 7.5% strain and 4.43 GPa, so its highest stress may be another form's."]}, "run_times": ["r²SCAN relaxation of the crystal, in VASP (12 atoms): 330 s on 32 vCPUs (Intel Xeon).", "r²SCAN relaxations along the path, in VASP, 6 runs (12 atoms): 937 to 1,482 s each on 32 vCPUs (AMD EPYC).", "HSE06 single point at the peak, in VASP (12 atoms): 349 s on 32 vCPUs (AMD EPYC).", "r²SCAN single point at the peak, in VASP (12 atoms): 26 s on 32 vCPUs (AMD EPYC).", "r²SCAN phonons and stiffness of the unstrained crystal, in VASP (24 atoms): 774 s on 32 vCPUs (AMD EPYC).", "r²SCAN phonons and stiffness of the strained crystal, in VASP (24 atoms): 1,529 s on 32 vCPUs (AMD EPYC).", "PBEsol relaxation of the crystal, in VASP (12 atoms): 84 s on 32 vCPUs (Intel Xeon).", "PBEsol relaxations along the path, in VASP, 3 runs (12 atoms): 631 to 1,295 s each on 32 vCPUs (AMD EPYC, Intel Xeon).", "RPBE relaxation of the crystal, in VASP (12 atoms): 97 s on 32 vCPUs (AMD EPYC).", "RPBE relaxations along the path, in VASP, 3 runs (12 atoms): 287 to 1,329 s each on 32 vCPUs (AMD EPYC, Intel Xeon)."]}